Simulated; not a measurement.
{"series": "Domain walls in CdSe, on its own relaxed lattice", "what_changes": "the wall", "about": "These values are gathered from the members' own records, and the series may have further members that aren't given here. A pair of members is compared in the methods that have both. The methods disagree on it if two put it in opposite orders, each by more than any stated margin, and it's otherwise too close to tell if one is within that margin. Signs are counted likewise. A percentage is null where the mean size is within the margin. Agreement between methods doesn't show that they're right.", "quantities": [{"quantity": "the wall's energy, in mJ/m²", "methods_and_checks": ["Plane-wave PAW DFT at 0 K in the DFT code. r²SCAN+rVV10, r²SCAN and PBEsol each have their own structures, and the LDA and HSE06 are single points on the first's, scaled to their own lattices. No directly measured wall energy was found to check these against."], "members": [{"member": "180° wall on (10-10), the zigzag inversion boundary IDB*", "r²SCAN+rVV10": 106.6, "r²SCAN": 93.4, "PBEsol": 92.3, "LDA": 110.7, "HSE06": 88.6}, {"member": "180° wall on (11-20), the armchair inversion boundary", "r²SCAN+rVV10": 125.9, "r²SCAN": 109.7, "PBEsol": 108.4, "LDA": 129.0, "HSE06": 102.2}, {"member": "180° wall on (21-30), an IDB* with a kink every 2½ cells, whose step moves those kinks", "r²SCAN+rVV10": 122.7, "r²SCAN": 107.1, "PBEsol": 106.0, "LDA": 126.0, "HSE06": 99.9}, {"member": "180° wall on (31-40), an IDB* with a kink every 3½ cells, whose step moves those kinks", "r²SCAN+rVV10": 119.6, "r²SCAN": 104.4, "PBEsol": 103.4, "LDA": 123.0, "HSE06": 97.7}], "agreement": {"margin": 2.0, "all methods": {"on_each_member's_sign": {"agree": 4, "disagree": 0}, "on_each_pair's_order": {"agree": 6, "disagree": 0}}, "r²SCAN against r²SCAN+rVV10": {"on_each_member's_sign": {"agree": 4, "disagree": 0}, "on_each_pair's_order": {"agree": 6, "disagree": 0}, "mean_difference": -15.0, "mean_absolute_difference_as_percent_of_the_mean_size": 12.7, "mean_absolute_difference_in_changes_between_members_as_percent_of_their_mean_size": 15.4}, "PBEsol against r²SCAN+rVV10": {"on_each_member's_sign": {"agree": 4, "disagree": 0}, "on_each_pair's_order": {"agree": 6, "disagree": 0}, "mean_difference": -16.2, "mean_absolute_difference_as_percent_of_the_mean_size": 13.6, "mean_absolute_difference_in_changes_between_members_as_percent_of_their_mean_size": 16.6}, "LDA against r²SCAN+rVV10": {"on_each_member's_sign": {"agree": 4, "disagree": 0}, "on_each_pair's_order": {"agree": 6, "disagree": 0}, "mean_difference": 3.48, "mean_absolute_difference_as_percent_of_the_mean_size": 2.9, "mean_absolute_difference_in_changes_between_members_as_percent_of_their_mean_size": 5.1}, "HSE06 against r²SCAN+rVV10": {"on_each_member's_sign": {"agree": 4, "disagree": 0}, "on_each_pair's_order": {"agree": 6, "disagree": 0}, "mean_difference": -21.6, "mean_absolute_difference_as_percent_of_the_mean_size": 18.2, "mean_absolute_difference_in_changes_between_members_as_percent_of_their_mean_size": 29.5}}}, {"quantity": "the barrier to one step of the whole wall, in mJ/m²", "methods_and_checks": ["Plane-wave PAW DFT at 0 K in the DFT code. r²SCAN+rVV10, r²SCAN and PBEsol each have their own structures, and the LDA and HSE06 are single points on the first's, scaled to their own lattices. These barriers are for a periodic cell, and none has been checked against a measurement. In AlN eight defects' effects on one changed by 100% of their mean size, on average, in a cell of twice the area."], "members": [{"member": "180° wall on (10-10), the zigzag inversion boundary IDB*", "r²SCAN+rVV10": 176.0, "r²SCAN": 170.3, "PBEsol": 183.6, "LDA": 200.3, "HSE06": 169.1}, {"member": "180° wall on (11-20), the armchair inversion boundary", "r²SCAN+rVV10": 93.1, "r²SCAN": 91.5, "PBEsol": 99.1, "LDA": 107.9, "HSE06": 92.8}, {"member": "180° wall on (21-30), an IDB* with a kink every 2½ cells, whose step moves those kinks", "r²SCAN+rVV10": 60.6, "r²SCAN": 59.8, "PBEsol": 64.8, "LDA": 70.2, "HSE06": 60.5}, {"member": "180° wall on (31-40), an IDB* with a kink every 3½ cells, whose step moves those kinks", "r²SCAN+rVV10": 44.3, "r²SCAN": 43.8, "PBEsol": 47.4, "LDA": 51.3, "HSE06": 44.1}], "agreement": {"margin": 2.0, "all methods": {"on_each_member's_sign": {"agree": 4, "disagree": 0}, "on_each_pair's_order": {"agree": 6, "disagree": 0}}, "r²SCAN against r²SCAN+rVV10": {"on_each_member's_sign": {"agree": 4, "disagree": 0}, "on_each_pair's_order": {"agree": 6, "disagree": 0}, "mean_difference": -2.15, "mean_absolute_difference_as_percent_of_the_mean_size": 2.3, "mean_absolute_difference_in_changes_between_members_as_percent_of_their_mean_size": 3.8}, "PBEsol against r²SCAN+rVV10": {"on_each_member's_sign": {"agree": 4, "disagree": 0}, "on_each_pair's_order": {"agree": 6, "disagree": 0}, "mean_difference": 5.22, "mean_absolute_difference_as_percent_of_the_mean_size": 5.6, "mean_absolute_difference_in_changes_between_members_as_percent_of_their_mean_size": 3.6}, "LDA against r²SCAN+rVV10": {"on_each_member's_sign": {"agree": 4, "disagree": 0}, "on_each_pair's_order": {"agree": 6, "disagree": 0}, "mean_difference": 13.9, "mean_absolute_difference_as_percent_of_the_mean_size": 14.9, "mean_absolute_difference_in_changes_between_members_as_percent_of_their_mean_size": 13.4}, "HSE06 against r²SCAN+rVV10": {"on_each_member's_sign": {"agree": 4, "disagree": 0}, "on_each_pair's_order": {"agree": 6, "disagree": 0}, "mean_difference": -1.88, "mean_absolute_difference_as_percent_of_the_mean_size": 2.0, "mean_absolute_difference_in_changes_between_members_as_percent_of_their_mean_size": 4.8}}}]}